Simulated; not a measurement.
{"material": "F-43m NiMnSb(111) on P6₃/mmc LaSeF(0001)", "family": "metals on semiconductors and insulators", "design": {"substrate": "LaSeF", "film": "NiMnSb", "fit": 1}, "method": "One abrupt interface between two stoichiometric slabs in vacuum, at 0 K, with the film strained to the substrate. Indices are on the axes of each space group's standard setting. Each crystal was relaxed beforehand in r²SCAN+rVV10 in VASP. The learned potential PET-MAD ranked its faces and endings, and with D3 chose the arrangement, and but for magnetic metals and some other magnets set the film's thinning and inner displacements and each slab's far face, which DFT holds as they are. r²SCAN+rVV10 in our DFT code (PAW, 480 eV, dipole correction) relaxed up to 6 Å on each side of the interface, and the same atoms of each slab alone, for up to three pairs of endings. The values are those of the pair with the highest work of separation less the cost of its two cuts, which is the potential's less what the bare slabs gain in DFT. Band edges are those of the unstrained bulk crystals in HSE06, plus any spin–orbit shift from r²SCAN in VASP, lined up by the atoms' potentials in each slab's middle, and followed to the interface along any field there.", "check_against_measurements": {"summary": "The barriers were compared with published measurements on 249 pairs, whatever face was measured and with a pair's two barriers related by its measured gap, and were 0.45 eV off for electrons and 0.53 for holes (root mean square), with the largest misses on wide gaps. Their differences between two substrates under one metal beat predicting none, though for electrons only narrowly without the gaps of over 5 eV, but those between two metals on one substrate didn't: they were 0.44 eV off against 0.38, though 70% of those measured at 0.2 eV or more had the right sign. The works were compared with those of 62 pairs, mostly from liquid drops on ceramics or glass and then raised by 28% (the median by which the solid metals' calculated surface energies exceed their liquids' measured surface tensions), and were 0.76 J/m² too high on average, most of all on nitrides, SiC and diamond, and their differences were worse than predicting none (1.04 against 0.54 J/m²). The dipole is unchecked. Where two metals' barriers were calculated to differ by 0.65 eV or more, the measured difference was typically a third of that, so a ranking of metals is the calculation's, and may not hold in real contacts. The 25 electron barriers that were calculated at 0.6 eV or less, with 1.5 eV or more for holes, were 0.5 eV too low on average. About a fifth of the library was added after this comparison: most of its magnets, ordered alloys and semimetals, every crystal of over 24 atoms, and those with Pr, Nd or a noble gas. Eleven electron barriers with those metals, seven of them Cr's, were then 0.77 eV off, or 0.43 without Cr on BN, which was 2.2 eV too low. Three more were stopped unfinished.", "properties": {"electron barrier": {"bar": "missed, with an error in a change of substrate of 0.63 eV, against a bar of 0.40 and 1.31 for predicting no change", "least_change_taken_as_resolved": "0.65 eV"}, "hole barrier": {"bar": "missed, with an error in a change of substrate of 0.80 eV, against a bar of 0.40 and 1.71 for predicting no change", "least_change_taken_as_resolved": "0.8 eV"}}, "failed": {"a barrier's change between two metals on one substrate": "an error of 0.44 eV, against a bar of 0.40 and 0.38 for predicting no change", "work of separation": "an error in a change of 1.04 J/m², against a bar of 0.45 and 0.54 for predicting no change"}}, "known_limit": "Against measurements of liquid metals on crystals with a gap, this method's works of separation did worse than predicting no change. They are those of ideal, clean faces, and can be many times the measured ones, above all on diamond, SiC and nitrides.", "warnings": ["r²SCAN often makes a magnetic metal's moments too large, as it may NiMnSb's.", "Nothing tests how far the two crystals would react in time, or whether this interface could be grown. Other faces, endings or oxygen contents can give very different values."], "caution": "Some of these results are doubtful; see the notes after them.", "substrate": {"formula": "LaSeF", "space_group": "P6_3/mmc", "lattice_lengths_A": [4.205, 4.205, 8.193], "face": "(0001)", "cells_in_the_ending": 2, "outer_planes_before_relaxing": "Se, La₂F₂ at 2.0 Å", "on_the_relaxed_bare_face": "each element's outermost atom lies at a depth of 0.0 Å for Se, 1.3 Å for F and 1.6 Å for La", "hse06_gap_eV": 2.45, "r2scan_rvv10_gap_without_spin_orbit_coupling_eV": 2.08, "spin_orbit_coupling_included": true, "bare_ionisation_energy_eV": 7.1, "bare_electron_affinity_eV": 4.66}, "film": {"formula": "NiMnSb", "space_group": "F-43m", "lattice_lengths_A": [5.867, 5.867, 5.867], "face": "(111)", "cells_in_the_ending": 1, "outer_planes_before_relaxing": "Mn, Ni at 0.8 Å, Sb at 1.7 Å", "on_the_relaxed_bare_face": "each element's outermost atom lies at a depth of 0.0 Å for Mn, 0.7 Å for Ni and 1.4 Å for Sb", "note": "The lattice lengths are the unstrained crystal's, and the bare levels the strained film's.", "bare_work_function_eV": 3.48}, "fit": "2 cells of NiMnSb(111) on 2 of LaSeF(0001), with [01-1] along [2-1-10], in 30.6 Å² and 54 atoms; the film is strained by +1.4% and +1.4% in the plane and −1.5% along its normal", "values": {"electron_barrier_eV": -0.14, "hole_barrier_eV": 2.59, "work_of_separation_J_per_m2": 1.29, "shortest_distance_across_A": 2.38, "interface_dipole_eV": -1.04}, "standard_errors": {"electron_barrier_eV": 0.2, "hole_barrier_eV": 0.2, "interface_dipole_eV": 0.2}, "definitions": {"electron_barrier_eV": "The substrate's conduction edge less the Fermi level.", "hole_barrier_eV": "The Fermi level less the substrate's valence edge.", "work_of_separation_J_per_m2": "The energy to part the interface into two relaxed slabs, with the film still strained.", "shortest_distance_across_A": "The shortest distance between an atom of the substrate and one of the film.", "interface_dipole_eV": "How far joining raises the film's levels against the substrate's, from where a common vacuum level puts them.", "standard_errors": "Rough allowances for tied endings, a field in a slab, charge in r²SCAN's bands or a semimetal's gap on the k-mesh. They aren't statistical, and leave out the method's own error."}, "search": ["the learned potential PET-MAD, with D3's dispersion, relaxed 32 placings of 2 pairs of endings, and has a work of separation of 1.67 J/m² for this one", "LaSeF(0001) is made neutral by a partly filled outer plane, and ends, before relaxing and in 2 cells of its face, in Se, La₂F₂ at 2.0 Å", "NiMnSb ends, before relaxing and in one cell of its face, in Mn, Ni at 0.8 Å, Sb at 1.7 Å", "the potential has no spin, and was given Ti in place of Mn", "in the search, magnetic NiMnSb kept its bulk's structure throughout"], "other_endings": ["in the same DFT with LaSeF ending in LaF, Se₂ at 2.0 Å, which ranks 0.43 J/m² behind: electron barrier 1.53 eV, hole barrier 0.92 eV, dipole −0.15 eV and work of separation 0.78 J/m², with a bare ionisation energy of 4.54 eV for LaSeF and Mn–F nearest across (its joined cell's furthest atom, of La, moved 0.52 Å)"], "bonding": "shortest distance across 2.38 Å (Ni–Se, the film's atom first); contacts within 1.17 times their covalent radii and 0.7 Å of both atoms' shortest: Ni–Se 3.3 per nm² at 2.38 Å, Mn–Se 9.8 per nm² at 2.84–2.91 Å, Mn–La 6.5 per nm² at 3.50–3.52 Å", "magnetism": ["bulk NiMnSb is ferromagnetic, with 3.9 µB on Mn and 4.0 µB for each formula unit, which came lowest from 9 collinear starts in VASP's r²SCAN before it was relaxed, by 77 meV for each magnetic atom; longer and non-collinear orders weren't tried, and the real crystal's may differ", "in our DFT code's spheres, which differ from VASP's, its magnetic atoms nearest the interface have 4.0 µB on Mn, against 4.1 µB on Mn at the bare face; inside the slab they have 3.8 to 3.9 µB on Mn", "with spins started as in the bulk, the joined cell has 32.8 µB, and its parts 34.7"], "moments_of_the_structures_atoms_bohr_magnetons": [0.0, 0.0, -0.0, 0.0, 0.0, -0.0, -0.0, 0.0, 0.0, 0.0, -0.0, -0.0, -0.0, -0.0, 0.0, -0.0, 0.0, -0.0, 0.0, -0.0, 0.0, -0.0, -0.0, -0.0, 0.0, 0.0, -0.0, 0.0, -0.0, 0.02, -0.09, 0.12, 3.81, -0.05, 0.22, 3.85, -0.05, 0.19, 3.84, -0.04, 0.26, 4.01, -0.1, 0.13, 3.81, -0.05, 0.24, 3.87, -0.05, 0.2, 3.92, -0.06, 0.27, 4.02], "structure": {"cell_A": [[-2.103, 3.642, 0.0], [-6.308, -3.642, 0.0], [0.0, 0.0, 48.0]], "symbols": "Se La F La F Se Se La F La F Se Se La F La F Se Se La F La F Se Se La F La F Se Sb Ni Mn Sb Ni Mn Sb Ni Mn Sb Ni Mn Sb Ni Mn Sb Ni Mn Sb Ni Mn Sb Ni Mn", "substrate_atoms": 30, "positions_from_the_learned_potential_A": [[-8.28, 0.07, 7.32], [-2.01, 1.27, 8.91], [-2.37, -1.37, 8.61], [-6.41, 1.15, 9.35], [-6.21, -1.16, 9.25], [-0.07, -0.04, 11.22], [-4.14, 0.04, 11.18], [-4.21, 2.43, 13.25], [-2.1, 1.21, 13.25], [-6.31, -1.21, 13.25], [-4.21, -2.43, 13.25], [0.0, 0.0, 15.3], [-4.21, -0.0, 15.3], [-2.1, 1.21, 17.35], [-4.21, 2.43, 17.35], [-4.21, -2.43, 17.35], [-6.31, -1.21, 17.35], [0.0, 0.0, 19.4], [-4.21, -0.0, 19.4], [-4.21, 2.43, 21.44], [-2.1, 1.21, 21.44], [-6.31, -1.21, 21.44], [-4.21, -2.43, 21.44], [-6.28, -3.62, 23.55], [-4.25, -0.03, 23.55], [-2.12, 1.2, 25.4], [-4.15, 2.45, 25.63], [-6.3, 1.22, 25.55], [-6.37, -1.25, 25.81], [-4.13, 0.04, 27.54], [-4.09, 2.49, 40.68], [-4.09, 0.06, 39.84], [-1.99, 1.27, 39.01], [-4.09, 0.06, 37.34], [-1.99, 1.27, 36.51], [-4.09, 2.49, 35.67], [-6.2, 1.27, 34.01], [-4.09, 2.49, 33.17], [-4.09, 0.06, 32.34], [-4.09, 2.49, 30.67], [-4.09, 0.06, 29.84], [-6.2, 1.27, 29.0], [-6.2, -1.15, 40.68], [-8.3, 0.06, 39.84], [-6.2, 1.27, 39.01], [-8.3, 0.06, 37.34], [-6.2, 1.27, 36.51], [-6.2, -1.15, 35.67], [-1.99, 1.27, 34.01], [-6.2, -1.15, 33.17], [-8.3, 0.06, 32.34], [-6.2, -1.15, 30.67], [-8.3, 0.06, 29.84], [-1.99, 1.27, 29.0]], "relaxed_positions_A": [[-8.28, 0.07, 7.32], [-2.01, 1.27, 8.91], [-2.37, -1.37, 8.61], [-6.41, 1.15, 9.35], [-6.21, -1.16, 9.25], [-0.07, -0.04, 11.22], [-4.14, 0.04, 11.18], [-4.21, 2.43, 13.25], [-2.1, 1.21, 13.25], [-6.31, -1.21, 13.25], [-4.21, -2.43, 13.25], [0.0, 0.0, 15.3], [-4.21, 0.0, 15.3], [-2.1, 1.21, 17.35], [-4.21, 2.43, 17.35], [-4.21, -2.43, 17.35], [-6.31, -1.21, 17.35], [0.0, 0.0, 19.4], [-4.21, 0.0, 19.4], [-4.21, 2.43, 21.44], [-2.1, 1.21, 21.44], [-6.31, -1.21, 21.44], [-4.21, -2.43, 21.44], [-6.28, -3.63, 23.53], [-4.22, -0.01, 23.52], [-2.11, 1.21, 25.52], [-4.13, 2.47, 25.61], [-6.28, 1.23, 25.56], [-6.37, -1.25, 25.74], [-4.16, 0.02, 27.52], [-4.1, 2.49, 40.66], [-4.1, 0.06, 39.83], [-1.99, 1.27, 38.99], [-4.1, 0.06, 37.32], [-1.99, 1.27, 36.49], [-4.1, 2.49, 35.66], [-6.2, 1.27, 33.99], [-4.09, 2.49, 33.17], [-4.1, 0.06, 32.35], [-4.07, 2.5, 30.65], [-4.1, 0.05, 29.9], [-6.19, 1.28, 29.06], [-6.2, -1.16, 40.66], [-8.3, 0.06, 39.83], [-6.2, 1.27, 38.99], [-8.3, 0.06, 37.32], [-6.2, 1.27, 36.49], [-6.2, -1.16, 35.66], [-1.99, 1.27, 33.99], [-6.2, -1.16, 33.15], [-8.3, 0.06, 32.3], [-6.23, -1.18, 30.6], [-8.31, 0.05, 29.7], [-2.01, 1.26, 29.03]], "largest_force_eV_per_A": 0.072}, "notes_on_the_results": {"warnings": ["LaSeF's bare levels, and so the dipole, are those of its partly filled plane, and may be far from a real surface's. So may the line-up, where the crystals hardly bond.", "The Fermi level has reached r²SCAN's own conduction band, whose carriers hold it back, so the barriers are less sure. The edges are read just behind the relaxed atoms.", "A negative barrier's size isn't reliable, since the edges were corrected after the charge had settled, and the k-mesh misses the band's extremum. It means that there is little or no barrier, and that the other is about the gap."]}, "run_times": ["structure search with the learned potential PET-MAD and D3 (54 atoms): 114 s on 16 vCPUs (AMD EPYC).", "r²SCAN+rVV10 potentials and edges of a bulk crystal in our DFT code (6 atoms): 6 s on 16 vCPUs (AMD EPYC).", "HSE06 band edges of a bulk crystal in our DFT code (6 atoms): 10 s on 16 vCPUs (AMD EPYC).", "r²SCAN+rVV10 relaxation of a slab in our DFT code, 5 runs (24 to 54 atoms): 27 to 289 s each on 16 vCPUs (AMD EPYC).", "r²SCAN+rVV10 single point of a slab in our DFT code, 4 runs (24 to 54 atoms): 42 to 471 s each on 16 vCPUs (AMD EPYC).", "r²SCAN+rVV10 single point of a slab in our DFT code (54 atoms): 3,105 s on 16 vCPUs (AMD EPYC)."]}